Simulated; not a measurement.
{"property": "segregation of a dopant, solute or vacancy to a planar fault", "host": "NiAl", "host_structure": "B2", "fault": "antiphase boundary on (1 1 2), with a shift of 1/2[1 1 -1]", "guest": "W on a site of Al", "series": ["Guests on sites of Al at the antiphase boundary on (1 1 2), with a shift of 1/2[1 1 -1] in B2 NiAl"], "definition": "A segregation energy is that of the cell with the guest at a site, less that with it at the reference, 12.3 Å from the fault's middle. A negative one means that the fault binds the guest.", "method": "r²SCAN, with plane waves and PAW, in a fixed periodic cell of 168 sites, in which the faults lie 25 Å apart and the guest 8.1 Å from its images. The learned potential PET-MAD, which knows no charge, relaxed 15 starts, with the guest or its neighbours pushed off each site. r²SCAN relaxed every atom, from each ideal site, keeping each start's symmetry. The plane waves faded out smoothly about a cutoff of 480 eV, with Gaussian smearing of 0.2 eV, and energies are taken to zero width. It was relaxed on 3×3×1 k-points, and its energy is on 9×7×2. The DFT code's search for lower electronic states ran on each final structure, on the coarser mesh, and included magnetic ones. PBEsol and RPBE repeated the main sites as single points on r²SCAN's structures, at 360 and 360 eV. The structures were scaled by 0.999 for PBEsol and 1.018 for RPBE, which brings the pure host to that functional's own volume. There is no spin–orbit coupling, and no vibration or temperature. Neighbours are listed out to 3.03 Å, or to 1.22 times the nearest one's distance if that is more.", "known_errors": "These segregation energies haven't been checked against measurements. Wider or longer cells, or denser k-meshes, moved the energies of ten substitutional solutes in nonmagnetic elemental metals by 0.005 eV (5%) on average, and at most by 0.02. Larger cells weren't tried in compounds. A search with three times the starts and no symmetry changed one of 13 cases drawn at random, none of them an interstitial, by over 0.01 eV. That was Ni in TiN, by 0.06, which can leave its site in several directions. A metal's expansion is an estimate, corrected by the finer mesh's stress and a guessed stiffness, and can differ by 0.05 Å from its relaxed structure's.", "segregation_energy_on_the_site_nearest_the_fault's_middle_eV": {"r2SCAN": -0.541, "PBEsol": -0.527, "RPBE": -0.495}, "agreement": "The methods agree on the sign. They span 0.046, or 9% of their mean size.", "sites": [{"height_ang": -0.64, "segregation_energy_eV": {"r2SCAN": -0.541, "PBEsol": -0.527, "RPBE": -0.495}, "r2SCAN": {"without_the_guest": {"neighbours_ang": "2 Ni at 2.422, 1 Ni at 2.462, 1 Ni at 2.471, 1 Ni at 2.496, 1 Al at 2.655, 2 Al at 2.712, 2 Ni at 2.738, 1 Al at 2.740, 2 Al at 3.000", "bader_charge_e": 1.58}, "neighbours_ang": "1 Ni at 2.452, 2 Ni at 2.478, 1 Ni at 2.515, 1 Ni at 2.539, 1 Al at 2.602, 2 Al at 2.665, 2 Ni at 2.755, 1 Al at 2.901, 2 Al at 2.963, 1 Ni at 2.963", "move_off_the_site_ang": 0.14, "bader_charge_e": -0.52, "segregation_on_the_coarser_mesh_eV": -0.536}}, {"height_ang": -1.78, "segregation_energy_eV": {"r2SCAN": -0.384, "PBEsol": -0.374, "RPBE": -0.337}, "r2SCAN": {"without_the_guest": {"neighbours_ang": "1 Ni at 2.448, 3 Ni at 2.457, 2 Ni at 2.483, 1 Ni at 2.513, 1 Al at 2.655, 2 Al at 2.797, 1 Al at 2.883, 1 Ni at 2.982, 2 Al at 3.000", "bader_charge_e": 1.8}, "neighbours_ang": "2 Ni at 2.456, 2 Ni at 2.494, 1 Ni at 2.510, 2 Ni at 2.532, 1 Al at 2.606, 1 Ni at 2.818, 2 Al at 2.876, 2 Al at 2.948, 1 Al at 3.002", "move_off_the_site_ang": 0.14, "bader_charge_e": 0.01, "segregation_on_the_coarser_mesh_eV": -0.394}}, {"height_ang": -2.92, "segregation_energy_eV": {"r2SCAN": -0.092}, "r2SCAN": {"without_the_guest": {"neighbours_ang": "1 Ni at 2.468, 4 Ni at 2.478, 2 Ni at 2.495, 1 Ni at 2.602, 1 Al at 2.740, 2 Al at 2.797, 1 Al at 2.849, 2 Al at 2.888", "bader_charge_e": 1.93}, "neighbours_ang": "2 Ni at 2.463, 1 Ni at 2.483, 3 Ni at 2.490, 1 Ni at 2.495, 1 Ni at 2.544, 1 Al at 2.780, 2 Al at 2.825, 1 Al at 2.891, 2 Al at 2.917", "move_off_the_site_ang": 0.02, "segregation_on_the_coarser_mesh_eV": -0.084}}, {"height_ang": -11.12, "segregation_energy_eV": {"r2SCAN": 0.0}, "r2SCAN": {"without_the_guest": {"neighbours_ang": "8 Ni at 2.481, 6 Al at 2.863", "bader_charge_e": 1.94}, "neighbours_ang": "6 Ni at 2.480, 2 Ni at 2.484, 4 Al at 2.885, 1 Al at 2.894, 1 Al at 2.900", "move_off_the_site_ang": 0.01, "bader_charge_e": 0.4, "segregation_on_the_coarser_mesh_eV": 0.002}}, {"height_ang": -12.29, "role": "the reference", "stands_at_eV": 0.0, "r2SCAN": {"without_the_guest": {"neighbours_ang": "8 Ni at 2.481, 6 Al at 2.863", "bader_charge_e": 1.94}, "neighbours_ang": "8 Ni at 2.481, 4 Al at 2.885, 2 Al at 2.898", "move_off_the_site_ang": 0.0, "bader_charge_e": 0.4}}], "relaxation_volume_at_the_reference_from_the_cell's_pressure_r2SCAN_ang3": 5.0, "clean_fault_r2SCAN": {"energy_mJ_per_m2": 826, "expansion_along_the_normal_ang": 0.14, "volume_for_each_site_ang3": 11.81}, "perfect_crystal_r2SCAN": {"space_group": "Pm-3m (221)", "unstrained_cell_to_which_the_indices_refer": {"a_ang": 2.864, "b_ang": 2.864, "c_ang": 2.864, "alpha": 90.0, "beta": 90.0, "gamma": 90.0}, "bulk_modulus_at_fixed_shape_and_sites_GPa": 176}, "structures_r2SCAN": {"about": "The atoms are those nearest the guest, in Å from it, with z along the fault's normal.", "cell_ang": [[8.1, 0.0, 0.0], [0.0, 9.921, 0.0], [-2.025, -2.5, 24.695]], "at_a_height_of_-0.64_ang": ["W 0.000 0.000 0.000", "Ni 0.003 2.452 0.010", "Ni 1.988 -0.731 -1.284", "Ni -1.991 -0.731 -1.282", "Ni -0.001 0.857 -2.364", "Ni 0.000 -2.539 0.004", "Al -0.002 -0.831 2.466", "Al -2.067 1.054 1.311", "Al 2.066 1.058 1.310", "Ni 2.041 -1.433 1.165", "Ni -2.044 -1.437 1.164", "Al -0.001 -1.617 -2.408", "Ni 0.000 1.670 2.448", "Al -2.025 1.774 -1.239", "Al 2.025 1.773 -1.241", "Al 2.024 -3.180 -1.276", "Al -2.026 -3.181 -1.275", "Al 4.049 -0.115 -0.141", "Ni 0.000 -3.286 2.444", "Al 2.026 0.069 -3.586", "Al -0.001 3.343 -2.406", "Al -2.027 0.069 -3.585", "Ni 2.036 0.089 3.581", "Ni -2.039 0.088 3.582", "Ni -2.029 3.549 1.167", "Ni 2.029 3.553 1.167"], "at_the_reference": ["W 0.000 0.000 0.000", "Ni 0.000 2.479 0.001", "Ni 0.000 -2.479 -0.001", "Ni -2.018 0.829 1.180", "Ni 2.018 -0.828 -1.180", "Ni -0.001 0.821 -2.342", "Ni -2.019 -0.831 -1.179", "Ni 2.019 0.831 1.179", "Ni 0.001 -0.821 2.342", "Al -2.041 -1.663 1.180", "Al -2.042 1.662 -1.180", "Al 2.042 -1.662 1.180", "Al 2.041 1.663 -1.180", "Al -0.001 -1.673 -2.366", "Al 0.001 1.673 2.366", "Al 4.050 0.000 0.000", "Al 0.000 3.302 -2.348", "Al 0.000 -3.302 2.348", "Al -2.026 3.311 1.175", "Al 2.026 -3.311 -1.175", "Al -2.027 -3.313 -1.174", "Al 2.027 3.313 1.174", "Al -2.026 0.007 3.524", "Al 2.026 -0.007 -3.524", "Al -2.027 -0.007 -3.523", "Al 2.027 0.007 3.523"]}, "run_times": ["r²SCAN relaxation of the perfect crystal, in the DFT code (2 atoms): 16 s on 8 vCPUs (AMD EPYC).", "a search of a boundary's structures on the learned potential PET-MAD (42 atoms): 54 s on 16 vCPUs (AMD EPYC).", "r²SCAN relaxation of a fault, with single points of it and of the perfect crystal, in the DFT code (42 atoms): 952 s on 16 vCPUs (AMD EPYC).", "a search of a guest's sites and forms on the learned potential PET-MAD (168 atoms): 52 s on 16 vCPUs (Intel Xeon).", "r²SCAN runs of the wide cell without a guest, in the DFT code, 2 runs (168 atoms): 530 to 805 s each on 16 vCPUs (Intel Xeon 6975P-C).", "r²SCAN relaxation and single point of a guest at one site, in the DFT code, 5 runs (168 atoms): 814 to 1,770 s each on 32 vCPUs (AMD EPYC, AMD EPYC 9755, Intel Xeon).", "PBEsol search for the perfect crystal's volume, in the DFT code (2 atoms): 5 s on 8 vCPUs (AMD EPYC).", "PBEsol single points on r²SCAN's structures, in the DFT code, 3 runs (168 atoms): 635 to 1,283 s each on 16 vCPUs (AMD EPYC 9755, Intel Xeon 6975P-C).", "RPBE search for the perfect crystal's volume, in the DFT code (2 atoms): 7 s on 8 vCPUs (AMD EPYC).", "RPBE single points on r²SCAN's structures, in the DFT code (168 atoms): 801 s on 16 vCPUs (AMD EPYC).", "RPBE single points on r²SCAN's structures, in the DFT code, 2 runs (168 atoms): 640 to 765 s each on 32 vCPUs (AMD EPYC 9755)."]}